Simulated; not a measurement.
{"formula": "RbRa4F10", "space_group": "I4/mmm", "property": "band gap", "method": {"name": "HSE06, without phonons or spin–orbit coupling", "program": "dft", "known_error": "In our tests HSE06 and r²SCAN disagreed on which magnets are half-metals, as on Co₂MnSi and Co₂FeSi, and we have no test of one spin's gap against measurement."}, "notes": ["HSE06 exaggerates a metal's splitting of the spins, and can make a half-metal of one that really has no such gap, or no moments.", "The calculation keeps the crystal's symmetry, so it could miss a gap that needs orbitals or charges to order, or atoms to pair.", "The remaining notes are on the crystal's structure and ground state.", "Nearly all the compounds of Ra from which the hull is built are copies of like elements' compounds, so a missing competing phase is likelier than usual.", "r²SCAN can give a metal moments that are too large, or that the real one lacks, and can choose the wrong order."], "caution": "The crystal's structure or ground state is in some doubt; see the notes after the results.", "values": {"band_gap_eV": 0.0, "gap_of_one_spin_eV": 8.21, "sizes_of_the_largest_moments_within_atomic_spheres_μB": {"F": 0.2}}, "structure": {"cell": {"a": 4.528, "c": 32.074}, "sites": [["Rb", "2a", 0, 0, 0], ["Ra", "4e", 0, 0, 0.2002], ["Ra", "4e", 0, 0, 0.4006], ["F", "4d", 0, 0.5, 0.25], ["F", "8g", 0, 0.5, 0.0553], ["F", "8g", 0, 0.5, 0.1508]], "relaxed_in": "r²SCAN", "starting_structure": "a guess, made by putting other elements into another crystal's structure, with its cell estimated from like compounds, by learned potentials and a fit to DFT's volumes"}, "ground_state": {"method": "r²SCAN", "program": "dft", "energy_above_hull_meV_per_atom": 58, "band_gap_eV": 0.0, "band_gap_with_spin_orbit_eV": 0.0, "magnetic_order": "ferromagnetic", "kind_of_order_is_decided_in_this_method": false}, "notes_on_the_results": {"notes": ["It is a half-metal in HSE06: the majority spin has a gap of 8.21 eV, with the Fermi level about 0.7 eV above the gap's lower edge.", "In r²SCAN it is a half-metal too.", "The remaining notes are on the crystal's structure and ground state.", "The magnetic order is undecided, since the lowest states are too close to rank with confidence.", "The ground state's Fermi level lies less than 0.1 eV below a gap of about 6.6 eV, with 1 hole between them for every 15 atoms. The crystal's carriers and moments are those of holes in its anions' p bands. A functional without exact exchange spreads such holes too far, and so can a hybrid on the same symmetric structure. A real crystal would probably trap them, on single anions or in bonds between two, and not be a magnetic metal.", "Spin–orbit coupling takes the ground state's density of states at the Fermi level from 0.96 to 0.65 per eV per atom. So large a change may come from a sharp peak, and is then unreliable."]}, "run_times": {"this_property": ["HSE06 single point with band energies (15 atoms, 25 k-points, bands at 8 k-points, spin-polarised): 48 s on 32 vCPUs (AMD EPYC)."]}}